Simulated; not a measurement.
{"material": "R-3m YOF(0001) on P6₃mc ZnS(0001)A [4H polytype]", "family": "junctions of semiconductors and insulators", "design": {"substrate": "ZnS P6_3mc", "film": "YOF", "fit": 1}, "method": "One abrupt interface between two stoichiometric slabs in vacuum, at 0 K, with the film strained to the substrate. Indices are on the axes of each space group's standard setting. Each crystal was relaxed beforehand in r²SCAN+rVV10 in VASP. The learned potential PET-MAD ranked its faces and endings, and with D3 chose the arrangement, and but for magnetic metals and some other magnets set the film's thinning and inner displacements and each slab's far face, which DFT holds as they are. r²SCAN+rVV10 in our DFT code (PAW, 480 eV, dipole correction) relaxed up to 6 Å on each side of the interface, and the same atoms of each slab alone, for up to three pairs of endings. The values are those of the pair with the highest work of separation less the cost of its two cuts, which is the potential's less what the bare slabs gain in DFT. A further search with PET-MAD and D3 then tried ZnS(0001)A with a further neutral ending. Its best pair of endings was relaxed in the same way, with its next if that was within 0.5 J/m², unless the potential put them over 1.5 J/m² behind the first search's best. They're ranked against single points of the first search's leading pair on that build, whose relaxed bare film they use where they share it. In that ranking the cuts' costs are from the bare slabs' DFT energies. Any lead of under 0.4 J/m² then counts as a tie, as does one against a further pair that rests on the cost of a slab whose two faces are unlike. Band edges are those of the unstrained bulk crystals in HSE06, plus any spin–orbit shift, lined up by the atoms' potentials in each slab's middle, and followed to the interface along any field there. The spin–orbit shifts of ZnS and YOF are from r²SCAN in VASP.", "check_against_measurements": {"summary": "The valence offsets were compared with published measurements on 103 pairs, whatever face was measured, and the conduction offsets on 40, many of them derived from measured gaps. They were 0.91 and 0.93 eV off (root mean square). Half of the valence offsets were within 0.38 eV, but 19 missed by over 1 eV, and the worst by 3.9 eV. Sorted afterwards, those with a face that is said to be made neutral by a partly filled plane, or with a warning of a field, did no better than predicting no change, and those with a gap of over 6 eV were about 1.2 eV off. The work and the dipole are unchecked. About a fifth of the library was added after this comparison: most of its magnets, ordered alloys and semimetals, every crystal of over 24 atoms, and those with Pr, Nd or a noble gas.", "properties": {"valence offset": {"bar": "missed, with a mean error in a change of 0.92 eV, against a bar of 0.35 and 1.76 for predicting no change", "least_change_taken_as_resolved": "0.95 eV"}, "conduction offset": {"bar": "missed, with a mean error in a change of 0.70 eV, against a bar of 0.35 and 1.42 for predicting no change", "least_change_taken_as_resolved": "0.95 eV"}}}, "known_limit": "Our DFT code often warns that a k-mesh, which is shifted off Γ, lacks the crystal's symmetry. For 107 bulk crystals with that warning, the HSE06 gaps were within 0.1 eV of VASP's. Its effect on the slabs is untested.", "warnings": ["Nothing tests how far the two crystals would react in time, or whether this interface could be grown. Other faces, endings or oxygen contents can give very different values."], "caution": "Some of these results are doubtful; see the notes after them.", "substrate": {"formula": "ZnS", "space_group": "P6_3mc", "lattice_lengths_A": [3.796, 3.796, 12.425], "face": "(0001)A", "cells_in_the_ending": 4, "outer_planes_before_relaxing": "Zn₃, S₄ at 0.8 Å", "on_the_relaxed_bare_face": "each element's outermost atom lies at a depth of 0.0 Å for Zn and 0.1 Å for S", "hse06_gap_eV": 3.44, "r2scan_rvv10_gap_without_spin_orbit_coupling_eV": 2.74, "spin_orbit_coupling_included": true, "bare_ionisation_energy_eV": 6.15, "bare_electron_affinity_eV": 2.71}, "film": {"formula": "YOF", "space_group": "R-3m", "lattice_lengths_A": [3.786, 3.786, 18.832], "face": "(0001)", "cells_in_the_ending": 1, "outer_planes_before_relaxing": "F, Y at 1.0 Å, O at 1.6 Å", "on_the_relaxed_bare_face": "each element's outermost atom lies at a depth of 0.0 Å for F, 1.1 Å for Y and 1.6 Å for O", "note": "The lattice lengths are the unstrained crystal's, and the bare levels the strained film's.", "hse06_gap_eV": 6.66, "r2scan_rvv10_gap_without_spin_orbit_coupling_eV": 5.46, "spin_orbit_coupling_included": true, "bare_ionisation_energy_eV": 7.5, "bare_electron_affinity_eV": 0.84}, "fit": "4 cells of YOF(0001) on 4 of ZnS(0001)A, with [2-1-10] along [11-20], in 49.9 Å² and 136 atoms; the film is strained by +0.3% and +0.3% in the plane and −0.2% along its normal", "values": {"valence_offset_eV": -1.78, "conduction_offset_eV": 1.44, "work_of_separation_J_per_m2": 0.69, "shortest_distance_across_A": 2.16, "interface_dipole_eV": -0.43, "alignment": "straddling (type I), with the lower conduction edge in ZnS and the higher valence edge in ZnS"}, "standard_errors": {}, "definitions": {"valence_offset_eV": "The film's valence edge less the substrate's.", "conduction_offset_eV": "The film's conduction edge less the substrate's.", "work_of_separation_J_per_m2": "The energy to part the interface into two relaxed slabs, with the film still strained.", "shortest_distance_across_A": "The shortest distance between an atom of the substrate and one of the film.", "interface_dipole_eV": "How far joining raises the film's levels against the substrate's, from where a common vacuum level puts them."}, "search": ["the learned potential PET-MAD, with D3's dispersion, relaxed 32 placings of 2 pairs of endings in its first search and 32 more in its further one, and has a work of separation of 0.77 J/m² for the reported placing", "ZnS(0001)A is made neutral by a partly filled outer plane, and ends, before relaxing and in 4 cells of its face, in Zn₃, S₄ at 0.8 Å", "YOF ends, before relaxing and in one cell of its face, in F, Y at 1.0 Å, O at 1.6 Å", "this ZnS is the 4H polytype, with four planes of anions to a repeat"], "other_endings": ["in the same functional, on the earlier build, with ZnS ending in S, Zn₄ at 2.3 Å, which ranks 0.53 J/m² behind: valence offset −0.69 eV, conduction offset +2.52 eV, dipole −0.09 eV and work of separation 0.28 J/m², with a bare ionisation energy of 6.93 eV for ZnS and Y–S nearest across (its joined cell's furthest atom, of S, moved 2.35 Å; less sure, for a rearranged joined cell and a rearranged bare slab)", "in the same functional, on the earlier build, with ZnS ending in S, Zn₄ at 2.3 Å, in a second arrangement of those planes, which ranks 0.59 J/m² behind: valence offset −0.41 eV, conduction offset +2.81 eV, dipole +0.16 eV and work of separation 0.27 J/m², with a bare ionisation energy of 6.96 eV for ZnS and Y–S nearest across (its joined cell's furthest atom, of S, moved 2.33 Å; less sure, for a rearranged joined cell and a rearranged bare slab)"], "bonding": "shortest distance across 2.16 Å (F–Zn, the film's atom first); contacts within 1.17 times their covalent radii and 0.7 Å of both atoms' shortest: Y–S 6.0 per nm² at 3.38 Å", "structure": {"cell_A": [[7.592, 0.0, 0.0], [-3.796, 6.575, 0.0], [0.0, 0.0, 56.0]], "symbols": "Zn S S S S Zn Zn Zn Zn S S S S Zn Zn Zn Zn S S S S Zn Zn Zn Zn S S S S Zn Zn Zn Zn S S S S Zn Zn Zn Zn S S S S Zn Zn Zn Zn S S S S Zn Zn Zn Zn S S S S Zn Zn Zn F Y O O Y F F Y O O Y F F Y O O Y F F Y O O Y F F Y O O Y F F Y O O Y F F Y O O Y F F Y O O Y F F Y O O Y F F Y O O Y F F Y O O Y F F Y O O Y F", "substrate_atoms": 64, "positions_from_the_learned_potential_A": [[0.0, 2.19, 6.65], [-0.0, 0.12, 7.7], [-1.8, 3.23, 7.7], [3.79, 0.01, 7.41], [1.79, 3.24, 7.69], [1.79, 5.55, 8.31], [3.79, 2.08, 8.31], [-1.8, 5.54, 8.31], [-0.01, 2.2, 9.02], [1.89, 5.49, 10.73], [3.8, 2.19, 10.73], [-1.89, 5.48, 10.72], [0.0, 2.2, 11.19], [3.8, 6.48, 11.61], [5.61, 3.34, 11.61], [3.8, 0.0, 11.58], [1.98, 3.34, 11.61], [0.0, 0.0, 13.93], [-1.9, 3.29, 13.93], [0.0, 6.57, 13.93], [1.9, 3.29, 13.93], [5.69, 1.1, 14.71], [3.8, 4.38, 14.71], [1.9, 1.1, 14.71], [0.0, 4.38, 14.71], [5.69, 1.1, 17.04], [3.8, 4.38, 17.04], [1.9, 1.1, 17.04], [0.0, 4.38, 17.04], [0.0, 0.0, 17.82], [-1.9, 3.29, 17.82], [0.0, 6.57, 17.82], [1.9, 3.29, 17.82], [0.0, 0.0, 20.14], [-1.9, 3.29, 20.14], [0.0, 6.57, 20.14], [1.9, 3.29, 20.14], [1.9, 5.48, 20.92], [3.8, 2.19, 20.92], [-1.9, 5.48, 20.92], [0.0, 2.19, 20.92], [1.9, 5.48, 23.25], [3.8, 2.19, 23.25], [-1.9, 5.48, 23.25], [0.0, 2.19, 23.25], [0.0, 0.0, 24.03], [-1.9, 3.29, 24.03], [0.0, 6.57, 24.03], [1.9, 3.29, 24.03], [3.79, 6.57, 26.32], [5.68, 3.27, 26.35], [3.79, 0.01, 26.35], [1.91, 3.27, 26.35], [5.72, 1.07, 27.18], [3.79, 4.41, 27.18], [1.87, 1.07, 27.18], [-0.0, 4.38, 27.07], [5.84, 1.0, 29.49], [3.8, 4.55, 29.49], [1.75, 1.01, 29.48], [0.0, 4.38, 29.42], [5.59, 3.22, 29.72], [3.79, 0.11, 29.72], [2.0, 3.22, 29.72], [-0.0, 4.38, 49.35], [0.0, 6.56, 48.3], [-1.9, 5.47, 47.73], [-0.0, 6.57, 46.04], [3.8, 2.18, 45.49], [-0.0, 4.37, 44.43], [1.9, 5.47, 43.07], [-0.0, 4.37, 42.03], [-0.0, 6.56, 41.48], [-0.0, 4.37, 39.76], [-0.0, 6.56, 39.21], [-1.9, 5.47, 38.17], [0.0, 6.57, 36.76], [3.8, 2.18, 35.72], [0.0, 4.37, 35.21], [1.87, 5.46, 33.49], [0.0, 4.37, 32.97], [0.0, 6.55, 31.86], [5.69, 1.09, 49.35], [5.69, 3.28, 48.3], [3.8, 2.18, 47.73], [5.69, 3.28, 46.04], [-1.9, 5.47, 45.49], [5.69, 1.09, 44.43], [-0.0, 2.18, 43.07], [5.69, 1.09, 42.03], [5.69, 3.28, 41.48], [5.69, 1.09, 39.76], [5.69, 3.28, 39.21], [3.8, 2.18, 38.17], [5.69, 3.27, 36.76], [-1.9, 5.47, 35.76], [5.7, 1.08, 35.17], [0.0, 2.21, 33.49], [5.72, 1.07, 32.93], [-1.88, 3.29, 31.86], [3.79, 4.38, 49.35], [3.8, 6.56, 48.3], [1.9, 5.47, 47.73], [3.8, 6.57, 46.04], [-0.0, 2.18, 45.49], [3.8, 4.37, 44.43], [-1.9, 5.47, 43.07], [3.8, 4.37, 42.03], [3.8, 6.56, 41.48], [3.8, 4.37, 39.76], [3.8, 6.56, 39.21], [1.9, 5.47, 38.17], [3.8, 6.56, 36.77], [0.0, 2.18, 35.76], [3.8, 4.38, 35.17], [-1.87, 5.45, 33.49], [3.8, 4.4, 32.93], [3.8, 6.57, 32.03], [1.9, 1.09, 49.35], [1.9, 3.28, 48.3], [0.0, 2.18, 47.73], [1.9, 3.28, 46.04], [1.9, 5.47, 45.49], [1.9, 1.09, 44.43], [3.8, 2.18, 43.07], [1.9, 1.09, 42.03], [1.9, 3.28, 41.48], [1.9, 1.09, 39.76], [1.9, 3.28, 39.21], [-0.0, 2.18, 38.17], [1.91, 3.27, 36.77], [1.9, 5.47, 35.76], [1.89, 1.08, 35.17], [3.8, 2.18, 33.45], [1.87, 1.07, 32.93], [1.89, 3.29, 31.86]], "relaxed_positions_A": [[0.0, 2.19, 6.65], [-0.0, 0.12, 7.7], [-1.8, 3.23, 7.7], [3.79, 0.01, 7.41], [1.79, 3.24, 7.69], [1.79, 5.55, 8.31], [3.79, 2.08, 8.31], [-1.8, 5.54, 8.31], [-0.01, 2.2, 9.02], [1.89, 5.49, 10.73], [3.8, 2.19, 10.73], [-1.89, 5.48, 10.72], [0.0, 2.2, 11.19], [3.8, 6.48, 11.61], [5.61, 3.34, 11.61], [3.8, 0.0, 11.58], [1.98, 3.34, 11.61], [0.0, 0.0, 13.93], [-1.9, 3.29, 13.93], [0.0, 6.57, 13.93], [1.9, 3.29, 13.93], [5.69, 1.1, 14.71], [3.8, 4.38, 14.71], [1.9, 1.1, 14.71], [0.0, 4.38, 14.71], [5.69, 1.1, 17.04], [3.8, 4.38, 17.04], [1.9, 1.1, 17.04], [0.0, 4.38, 17.04], [0.0, 0.0, 17.82], [-1.9, 3.29, 17.82], [0.0, 6.57, 17.82], [1.9, 3.29, 17.82], [0.0, 0.0, 20.14], [-1.9, 3.29, 20.14], [0.0, 6.57, 20.14], [1.9, 3.29, 20.14], [1.9, 5.48, 20.92], [3.8, 2.19, 20.92], [-1.9, 5.48, 20.92], [0.0, 2.19, 20.92], [1.9, 5.48, 23.25], [3.8, 2.19, 23.25], [-1.9, 5.48, 23.25], [0.0, 2.19, 23.25], [0.0, 0.0, 24.03], [-1.9, 3.29, 24.03], [0.0, 6.57, 24.03], [1.9, 3.29, 24.03], [3.8, 6.57, 26.33], [5.68, 3.28, 26.37], [3.8, 0.02, 26.37], [1.91, 3.28, 26.37], [5.73, 1.08, 27.18], [3.8, 4.42, 27.18], [1.87, 1.08, 27.18], [0.0, 4.38, 27.07], [5.84, 1.01, 29.51], [3.8, 4.55, 29.51], [1.75, 1.01, 29.51], [0.0, 4.38, 29.44], [5.59, 3.22, 29.71], [3.8, 0.12, 29.71], [2.0, 3.22, 29.71], [-0.0, 4.38, 49.3], [0.0, 6.57, 48.24], [-1.9, 5.47, 47.68], [0.0, 6.57, 45.99], [3.8, 2.19, 45.43], [0.0, 4.38, 44.38], [1.9, 5.47, 43.02], [0.0, 4.38, 41.98], [0.0, 6.57, 41.43], [0.0, 4.38, 39.71], [0.0, 6.57, 39.16], [-1.9, 5.47, 38.11], [0.0, 6.58, 36.75], [3.8, 2.19, 35.68], [0.0, 4.38, 35.18], [1.87, 5.46, 33.47], [0.0, 4.38, 32.93], [0.0, 6.56, 31.87], [5.69, 1.09, 49.3], [5.69, 3.28, 48.24], [3.8, 2.19, 47.68], [5.69, 3.28, 45.99], [-1.9, 5.47, 45.43], [5.69, 1.09, 44.38], [0.0, 2.19, 43.02], [5.69, 1.09, 41.98], [5.69, 3.28, 41.43], [5.69, 1.09, 39.71], [5.69, 3.28, 39.16], [3.8, 2.19, 38.11], [5.69, 3.28, 36.75], [-1.9, 5.47, 35.71], [5.7, 1.09, 35.14], [0.0, 2.22, 33.47], [5.72, 1.08, 32.89], [-1.89, 3.29, 31.87], [3.79, 4.38, 49.3], [3.8, 6.57, 48.24], [1.9, 5.47, 47.68], [3.8, 6.57, 45.99], [-0.0, 2.19, 45.43], [3.8, 4.38, 44.38], [-1.9, 5.47, 43.02], [3.8, 4.38, 41.98], [3.8, 6.57, 41.43], [3.8, 4.38, 39.71], [3.8, 6.57, 39.16], [1.9, 5.47, 38.11], [3.8, 6.57, 36.76], [0.0, 2.19, 35.71], [3.8, 4.39, 35.14], [-1.87, 5.46, 33.47], [3.8, 4.41, 32.89], [3.8, 6.57, 32.05], [1.9, 1.09, 49.3], [1.9, 3.28, 48.24], [0.0, 2.19, 47.68], [1.9, 3.28, 45.99], [1.9, 5.47, 45.43], [1.9, 1.09, 44.38], [3.8, 2.19, 43.02], [1.9, 1.09, 41.98], [1.9, 3.28, 41.43], [1.9, 1.09, 39.71], [1.9, 3.28, 39.16], [0.0, 2.19, 38.11], [1.91, 3.28, 36.75], [1.9, 5.47, 35.71], [1.89, 1.09, 35.14], [3.8, 2.19, 33.44], [1.87, 1.08, 32.89], [1.89, 3.29, 31.87]], "largest_force_eV_per_A": 0.077}, "notes_on_the_results": {"warnings": ["ZnS's bare levels, and so the dipole, are those of its partly filled plane, and may be far from a real surface's. So may the line-up, where the crystals hardly bond.", "The comparison with measurements was made on an earlier build than this pair's runs, and wasn't repeated on theirs."]}, "run_times": ["structure search with the learned potential PET-MAD and D3 (136 atoms): 421 s on 16 vCPUs (AMD EPYC).", "r²SCAN+rVV10 potentials and edges of a bulk crystal in our DFT code, 2 runs (6 to 8 atoms): 7 to 11 s each on 16 vCPUs (AMD EPYC).", "HSE06 band edges of a bulk crystal in our DFT code, 2 runs (6 to 8 atoms): 9 to 20 s each on 16 vCPUs (AMD EPYC, Intel Xeon).", "r²SCAN+rVV10 relaxation of a slab in our DFT code, 5 runs (64 to 136 atoms): 52 to 520 s each on 16 vCPUs (AMD EPYC, Intel Xeon).", "r²SCAN+rVV10 single point of a slab in our DFT code, 5 runs (64 to 136 atoms): 27 to 223 s each on 16 vCPUs (AMD EPYC, Intel Xeon).", "structure search with the learned potential PET-MAD and D3 (136 atoms): 198 s on 16 vCPUs (Intel Xeon).", "r²SCAN+rVV10 single point of a slab in our DFT code, 3 runs (64 to 136 atoms): 71 to 142 s each on 16 vCPUs (AMD EPYC, Intel Xeon).", "r²SCAN+rVV10 single point of a slab in our DFT code, 2 runs (64 to 72 atoms): 31 to 100 s each on 8 vCPUs (AMD EPYC, Intel Xeon).", "potentials and band edges of a bulk crystal in our DFT code, in r²SCAN+rVV10, 2 runs (6 to 8 atoms): 8 to 14 s each on 16 vCPUs (Intel Xeon).", "r²SCAN+rVV10 relaxation of a slab in our DFT code (136 atoms): 274 s on 32 vCPUs (AMD EPYC).", "r²SCAN+rVV10 relaxation of a slab in our DFT code (64 atoms): 47 s on 16 vCPUs (Intel Xeon).", "energies of bare slabs, with their faces cut and relaxed, in the learned potential PET-MAD with D3 (64 atoms): 68 s on 4 vCPUs (AMD EPYC).", "HSE06 band edges of ZnS, at listed points and over the zone, in our DFT code (8 atoms): 13 s on 16 vCPUs (AMD EPYC).", "HSE06 band edges of YOF, at listed points and over the zone, in our DFT code (6 atoms): 13 s on 16 vCPUs (AMD EPYC)."]}